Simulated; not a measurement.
{"material": "Amm2 BaTiO₃(100) on Cmcm BaZnOS(010)", "family": "junctions of semiconductors and insulators", "design": {"substrate": "BaZnOS", "film": "BaTiO3 Amm2", "fit": 1}, "method": "One abrupt interface between two stoichiometric slabs in vacuum, at 0 K, with the film strained to the substrate. The bulk runs that line the slabs up are on that build too, but HSE06's edges are from an earlier one, and keep the places that they have there against the middle of r²SCAN+rVV10's gap. Indices are on the axes of each space group's standard setting. Each crystal was relaxed beforehand in r²SCAN+rVV10 in VASP. The learned potential PET-MAD ranked its faces and endings, and with D3 chose the arrangement, and but for magnetic metals and some other magnets set the film's thinning and inner displacements and each slab's far face, which DFT at first holds as they are. On earlier builds of our DFT code (PAW, 480 eV, dipole correction), r²SCAN+rVV10 first relaxed up to 6 Å on each side of the interface, and the same atoms of each slab alone, for up to three pairs of endings. The reported pair is the one that then had the highest work of separation less the cost of its two cuts, which is the potential's less what the bare slabs gain in DFT. Our DFT code's own optimiser moved every atom of the film, in the joined cell and alone, and the substrate's outer layers in the joined cell. The bare substrate stayed as it was. Band edges are those of the unstrained bulk crystals in HSE06, plus any spin–orbit shift, lined up by the atoms' potentials in each slab's middle, and followed to the interface along any field there. The spin–orbit shifts of BaZnOS and BaTiO₃ are from r²SCAN in VASP.", "check_against_measurements": {"summary": "The valence offsets were compared with published measurements on 103 pairs, whatever face was measured, and the conduction offsets on 40, many of them derived from measured gaps. They were 0.91 and 0.93 eV off (root mean square). Half of the valence offsets were within 0.38 eV, but 19 missed by over 1 eV, and the worst by 3.9 eV. Sorted afterwards, those with a face that is said to be made neutral by a partly filled plane, or with a warning of a field, did no better than predicting no change, and those with a gap of over 6 eV were about 1.2 eV off. The work and the dipole are unchecked. About a fifth of the library was added after this comparison: most of its magnets, ordered alloys and semimetals, every crystal of over 24 atoms, and those with Pr, Nd or a noble gas.", "properties": {"valence offset": {"bar": "missed, with a mean error in a change of 0.92 eV, against a bar of 0.35 and 1.76 for predicting no change", "least_change_taken_as_resolved": "0.95 eV"}, "conduction offset": {"bar": "missed, with a mean error in a change of 0.70 eV, against a bar of 0.35 and 1.42 for predicting no change", "least_change_taken_as_resolved": "0.95 eV"}}}, "known_limit": "Our DFT code often warns that a k-mesh, which is shifted off Γ, lacks the crystal's symmetry. For 107 bulk crystals with that warning, the HSE06 gaps were within 0.1 eV of VASP's. Its effect on the slabs is untested.", "warnings": ["Nothing tests how far the two crystals would react in time, or whether this interface could be grown. Other faces, endings or oxygen contents can give very different values."], "caution": "Some of these results are doubtful; see the notes after them.", "substrate": {"formula": "BaZnOS", "space_group": "Cmcm", "lattice_lengths_A": [3.932, 12.838, 6.094], "face": "(010)", "cells_in_the_ending": 1, "outer_planes_before_relaxing": "S, BaZn at 1.2 Å, O₂ at 2.5 Å", "on_the_relaxed_bare_face": "each element's outermost atom lies at a depth of 0.0 Å for S, 1.2 Å for Zn, 1.2 Å for Ba and 2.4 Å for O", "hse06_gap_eV": 3.38, "r2scan_rvv10_gap_without_spin_orbit_coupling_eV": 2.63, "spin_orbit_coupling_included": true, "bare_ionisation_energy_eV": 6.27, "bare_electron_affinity_eV": 2.9}, "film": {"formula": "BaTiO3", "space_group": "Amm2", "lattice_lengths_A": [3.972, 5.668, 5.683], "face": "(100)", "cells_in_the_ending": 1, "outer_planes_before_relaxing": "TiO₂, BaO at 2.0 Å", "on_the_relaxed_bare_face": "each element's outermost atom lies at a depth of 0.0 Å for O, 0.1 Å for Ti and 1.9 Å for Ba", "note": "The lattice lengths are the unstrained crystal's, and the bare levels the strained film's.", "hse06_gap_eV": 3.52, "r2scan_rvv10_gap_without_spin_orbit_coupling_eV": 2.44, "spin_orbit_coupling_included": true, "bare_ionisation_energy_eV": 7.45, "bare_electron_affinity_eV": 3.93}, "fit": "3 cells of BaTiO₃(100) on 2 of BaZnOS(010), with [011] along [100], in 47.9 Å² and 123 atoms; the film is strained by +1.2% and −2.0% in the plane, and started at +0.7% along its normal", "values": {"valence_offset_eV": -0.8, "conduction_offset_eV": -0.67, "work_of_separation_J_per_m2": 0.66, "shortest_distance_across_A": 2.56, "interface_dipole_eV": 0.37, "alignment": "staggered (type II), with the lower conduction edge in BaTiO₃ and the higher valence edge in BaZnOS"}, "standard_errors": {}, "definitions": {"valence_offset_eV": "The film's valence edge less the substrate's.", "conduction_offset_eV": "The film's conduction edge less the substrate's.", "work_of_separation_J_per_m2": "The energy to part the interface into two relaxed slabs, with the film still strained.", "shortest_distance_across_A": "The shortest distance between an atom of the substrate and one of the film.", "interface_dipole_eV": "How far joining raises the film's levels against the substrate's, from where a common vacuum level puts them."}, "search": ["the learned potential PET-MAD, with D3's dispersion, relaxed 32 placings of 2 pairs of endings, and has a work of separation of 0.72 J/m² for this one", "BaZnOS ends, before relaxing and in one cell of its face, in S, BaZn at 1.2 Å, O₂ at 2.5 Å", "BaTiO₃ ends, before relaxing and in one cell of its face, in TiO₂, BaO at 2.0 Å"], "other_endings": ["ranked 0.18 J/m² behind, while the films were nearly rigid, was the pair with BaTiO₃ ending in BaO, TiO₂ at 2.0 Å", "only the first pair of endings had its film freed, so the others' values aren't given"], "bonding": "shortest distance across 2.56 Å (Ti–S, the film's atom first); contacts within 1.17 times their covalent radii and 0.7 Å of both atoms' shortest: Ti–S 4.2 per nm² at 2.56–2.60 Å, O–Ba 2.1 per nm² at 2.83 Å, Ti–Ba 2.1 per nm² at 3.74 Å", "structure": {"cell_A": [[3.932, 0.0, 0.0], [0.0, 12.189, 0.0], [0.0, 0.0, 51.2]], "symbols": "S Ba Zn O O Zn Ba S S Ba Zn O O Zn Ba S S Ba Zn O O Zn Ba S S Ba Zn O O Zn Ba S S Ba Zn O O Zn Ba S S Ba Zn O O Zn Ba S Ba O Ti O O Ba O Ti O O Ba O Ti O O Ba O Ti O O Ba O Ti O O Ba O Ti O O Ba O Ti O O Ba O Ti O O Ba O Ti O O Ba O Ti O O Ba O Ti O O Ba O Ti O O Ba O Ti O O Ba O Ti O O Ba O Ti O O", "substrate_atoms": 48, "positions_from_the_learned_potential_A": [[1.96, 1.52, 6.61], [1.97, 4.57, 7.77], [3.93, 1.52, 7.77], [3.93, 3.07, 9.07], [3.93, 12.15, 9.06], [3.93, 4.57, 10.36], [1.97, 1.53, 10.41], [1.97, 4.57, 11.55], [0.0, 1.52, 13.0], [0.0, 4.57, 14.12], [1.97, 1.52, 14.22], [1.97, 3.05, 15.49], [1.97, 0.0, 15.49], [1.97, 4.57, 16.75], [3.93, 1.52, 16.86], [0.0, 4.57, 17.97], [1.97, 1.52, 19.4], [1.96, 4.54, 20.5], [0.0, 1.53, 20.63], [3.93, 3.04, 21.88], [0.01, 0.04, 21.91], [3.92, 4.56, 23.11], [1.97, 1.52, 23.39], [1.96, 4.53, 24.22], [1.96, 7.62, 6.61], [1.97, 10.66, 7.77], [3.93, 7.62, 7.77], [3.93, 9.17, 9.07], [3.93, 6.06, 9.06], [3.93, 10.66, 10.36], [1.97, 7.62, 10.41], [1.97, 10.67, 11.55], [0.0, 7.62, 13.0], [0.0, 10.67, 14.12], [1.97, 7.62, 14.22], [1.97, 9.14, 15.49], [1.97, 6.09, 15.49], [1.97, 10.67, 16.75], [3.93, 7.62, 16.86], [0.0, 10.67, 17.97], [1.97, 7.63, 19.42], [1.97, 10.71, 20.52], [3.93, 7.63, 20.62], [0.0, 9.12, 21.94], [0.0, 6.15, 21.93], [0.01, 10.7, 23.14], [1.96, 7.62, 23.22], [1.97, 10.7, 24.27], [0.1, 1.66, 44.55], [2.05, 11.74, 44.59], [2.07, 11.86, 42.67], [2.06, 1.56, 42.68], [0.09, 11.75, 42.67], [0.1, 1.66, 40.64], [2.05, 11.75, 40.67], [2.11, 11.9, 38.6], [2.06, 1.54, 38.68], [0.07, 11.75, 38.7], [0.11, 1.67, 36.65], [2.05, 11.76, 36.72], [2.11, 11.9, 34.6], [2.06, 1.54, 34.68], [0.07, 11.75, 34.7], [0.11, 1.67, 32.65], [2.05, 11.76, 32.72], [2.07, 11.95, 30.6], [2.06, 1.58, 30.66], [0.09, 11.77, 30.68], [0.11, 1.65, 28.43], [2.05, 11.82, 28.69], [2.15, 11.75, 26.63], [2.03, 1.33, 26.3], [0.03, 11.62, 26.7], [0.1, 9.79, 44.55], [2.05, 7.68, 44.59], [2.07, 7.79, 42.67], [2.06, 9.69, 42.68], [0.09, 7.68, 42.67], [0.1, 9.78, 40.64], [2.05, 7.69, 40.67], [2.11, 7.83, 38.6], [2.06, 9.66, 38.68], [0.07, 7.68, 38.7], [0.11, 9.8, 36.65], [2.05, 7.69, 36.72], [2.11, 7.83, 34.6], [2.06, 9.66, 34.68], [0.07, 7.68, 34.7], [0.11, 9.8, 32.65], [2.05, 7.69, 32.72], [2.07, 7.83, 30.74], [2.07, 9.65, 30.7], [0.1, 7.68, 30.73], [0.11, 9.83, 28.7], [2.08, 7.67, 28.78], [2.13, 7.83, 26.93], [2.04, 9.6, 26.92], [0.05, 7.67, 26.55], [0.1, 5.72, 44.55], [2.05, 3.62, 44.59], [2.07, 3.73, 42.67], [2.06, 5.63, 42.68], [0.09, 3.62, 42.67], [0.1, 5.72, 40.64], [2.05, 3.62, 40.67], [2.11, 3.77, 38.6], [2.06, 5.6, 38.68], [0.07, 3.62, 38.7], [0.11, 5.73, 36.65], [2.05, 3.63, 36.72], [2.11, 3.77, 34.6], [2.06, 5.6, 34.68], [0.07, 3.62, 34.7], [0.11, 5.73, 32.65], [2.05, 3.63, 32.72], [2.1, 3.72, 30.63], [2.06, 5.57, 30.69], [0.07, 3.6, 30.66], [0.12, 5.71, 28.73], [2.04, 3.59, 28.65], [2.13, 3.97, 26.69], [2.05, 5.71, 26.9], [0.02, 3.69, 26.64]], "relaxed_positions_A": [[1.96, 1.52, 6.61], [1.97, 4.57, 7.77], [3.93, 1.52, 7.77], [3.93, 3.07, 9.07], [3.93, 12.15, 9.06], [3.93, 4.57, 10.36], [1.97, 1.53, 10.41], [1.97, 4.57, 11.55], [0.0, 1.52, 13.0], [0.0, 4.57, 14.12], [1.97, 1.52, 14.22], [1.97, 3.05, 15.49], [1.97, 0.0, 15.49], [1.97, 4.57, 16.75], [3.93, 1.52, 16.86], [0.0, 4.57, 17.97], [1.97, 1.52, 19.4], [1.96, 4.53, 20.52], [0.0, 1.53, 20.64], [3.93, 3.04, 21.87], [0.01, 0.04, 21.91], [3.93, 4.56, 23.11], [1.96, 1.52, 23.42], [1.96, 4.54, 24.2], [1.96, 7.62, 6.61], [1.97, 10.66, 7.77], [3.93, 7.62, 7.77], [3.93, 9.17, 9.07], [3.93, 6.06, 9.06], [3.93, 10.66, 10.36], [1.97, 7.62, 10.41], [1.97, 10.67, 11.55], [0.0, 7.62, 13.0], [0.0, 10.67, 14.12], [1.97, 7.62, 14.22], [1.97, 9.14, 15.49], [1.97, 6.09, 15.49], [1.97, 10.67, 16.75], [3.93, 7.62, 16.86], [0.0, 10.67, 17.97], [1.97, 7.63, 19.42], [1.97, 10.71, 20.54], [3.93, 7.64, 20.61], [0.01, 9.12, 21.93], [-0.0, 6.16, 21.92], [0.01, 10.69, 23.15], [1.95, 7.61, 23.22], [1.98, 10.68, 24.27], [0.12, 1.67, 44.56], [2.08, 11.8, 44.61], [2.08, 11.91, 42.67], [2.08, 1.62, 42.69], [0.12, 11.8, 42.69], [0.12, 1.69, 40.63], [2.08, 11.8, 40.7], [2.09, 11.93, 38.62], [2.08, 1.59, 38.67], [0.11, 11.79, 38.7], [0.12, 1.7, 36.65], [2.08, 11.8, 36.72], [2.09, 11.94, 34.61], [2.08, 1.59, 34.68], [0.11, 11.79, 34.7], [0.12, 1.7, 32.64], [2.08, 11.82, 32.72], [2.1, 11.97, 30.58], [2.07, 1.6, 30.64], [0.1, 11.8, 30.68], [0.13, 1.7, 28.4], [2.06, 11.85, 28.68], [2.17, 11.74, 26.63], [2.04, 1.31, 26.23], [0.05, 11.63, 26.71], [0.12, 9.87, 44.56], [2.08, 7.72, 44.6], [2.09, 7.84, 42.72], [2.08, 9.73, 42.69], [0.12, 7.73, 42.68], [0.12, 9.84, 40.64], [2.08, 7.73, 40.64], [2.09, 7.86, 38.7], [2.08, 9.71, 38.67], [0.11, 7.72, 38.66], [0.12, 9.84, 36.67], [2.08, 7.73, 36.65], [2.1, 7.86, 34.72], [2.08, 9.71, 34.68], [0.11, 7.72, 34.67], [0.12, 9.86, 32.68], [2.09, 7.72, 32.69], [2.1, 7.87, 30.8], [2.08, 9.71, 30.72], [0.12, 7.71, 30.73], [0.13, 9.84, 28.71], [2.1, 7.7, 28.77], [2.15, 7.85, 26.95], [2.06, 9.63, 26.94], [0.08, 7.7, 26.55], [0.12, 5.77, 44.56], [2.08, 3.68, 44.6], [2.08, 3.77, 42.72], [2.08, 5.67, 42.69], [0.12, 3.67, 42.67], [0.12, 5.76, 40.65], [2.08, 3.67, 40.63], [2.09, 3.79, 38.7], [2.08, 5.64, 38.66], [0.11, 3.66, 38.65], [0.12, 5.76, 36.67], [2.08, 3.66, 36.64], [2.1, 3.78, 34.7], [2.08, 5.63, 34.67], [0.11, 3.65, 34.65], [0.13, 5.73, 32.69], [2.07, 3.64, 32.63], [2.12, 3.75, 30.69], [2.08, 5.6, 30.69], [0.09, 3.63, 30.62], [0.14, 5.74, 28.74], [2.05, 3.61, 28.58], [2.14, 4.01, 26.7], [2.07, 5.76, 26.89], [0.04, 3.72, 26.61]], "largest_force_eV_per_A": 0.031}, "notes_on_the_results": {"warnings": ["Alone, the slab of BaTiO₃ carries a field, by which its bare levels were moved 0.12 eV.", "The film is thin, and has vacuum above it, so one under an electrode could keep more polarisation. Where the cell is wide enough, it may have lost its field by splitting into columns that are polarised in opposite directions, in a pattern that depends on the cell and can differ between the joined cell and the film alone. The comparison with measurements had nearly rigid films, and doesn't test a freed one.", "The pairs of endings were ranked with nearly rigid films, and another could come first if its film were freed too. The standard errors don't allow for that, or for a tie."]}, "run_times": ["structure search with the learned potential PET-MAD and D3 (123 atoms): 272 s on 16 vCPUs (AMD EPYC).", "r²SCAN+rVV10 potentials and edges of a bulk crystal in our DFT code, 2 runs (5 to 8 atoms): 7 to 17 s each on 16 vCPUs (Intel Xeon).", "HSE06 band edges of a bulk crystal in our DFT code, 2 runs (5 to 8 atoms): 10 to 19 s each on 16 vCPUs (AMD EPYC, Intel Xeon).", "r²SCAN+rVV10 relaxation of a slab in our DFT code, 4 runs (48 to 123 atoms): 19 to 420 s each on 16 vCPUs (AMD EPYC).", "r²SCAN+rVV10 single point of a slab in our DFT code, 4 runs (48 to 123 atoms): 18 to 125 s each on 16 vCPUs (AMD EPYC).", "r²SCAN+rVV10 relaxation of a slab in our DFT code (75 atoms): 253 s on 16 vCPUs (AMD EPYC).", "r²SCAN+rVV10 single point of a slab in our DFT code (75 atoms): 160 s on 16 vCPUs (AMD EPYC).", "r²SCAN+rVV10 single point of a slab in our DFT code, 2 runs (123 atoms): 104 to 406 s each on 16 vCPUs (AMD EPYC, Intel Xeon).", "r²SCAN+rVV10 single point of a slab in our DFT code, 3 runs (48 to 75 atoms): 49 to 107 s each on 8 vCPUs (AMD EPYC, Intel Xeon).", "potentials and band edges of a bulk crystal in our DFT code, in r²SCAN+rVV10, 2 runs (5 to 8 atoms): 5 to 7 s each on 16 vCPUs (AMD EPYC).", "r²SCAN+rVV10 relaxation of a slab in our DFT code, by its own optimiser, 2 runs (75 to 123 atoms): 16 to 25 s each on one H200.", "HSE06 band edges of BaZnOS, at listed points and over the zone, in our DFT code (8 atoms): 20 s on 16 vCPUs (AMD EPYC).", "HSE06 band edges of BaTiO₃, at listed points and over the zone, in our DFT code (5 atoms): 12 s on 16 vCPUs (Intel Xeon)."]}